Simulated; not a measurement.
{"material": "F-43m GaN(100) on P2₁2₁2₁ BeO₂H₂(001)", "family": "junctions of semiconductors and insulators", "design": {"substrate": "BeO2H2", "film": "GaN F-43m", "fit": 1}, "method": "One abrupt interface between two stoichiometric slabs in vacuum, at 0 K, with the film strained to the substrate. Indices are on the axes of each space group's standard setting. Each crystal was relaxed beforehand in r²SCAN+rVV10 in VASP. The learned potential PET-MAD ranked its faces and endings, and with D3 chose the arrangement, and but for magnetic metals and some other magnets set the film's thinning and inner displacements and each slab's far face, which DFT holds as they are. r²SCAN+rVV10 in our DFT code (PAW, 480 eV, dipole correction) relaxed up to 6 Å on each side of the interface, and the same atoms of each slab alone, for up to three pairs of endings. The values are those of the pair with the highest work of separation less the cost of its two cuts, which is the potential's less what the bare slabs gain in DFT. Band edges are those of the unstrained bulk crystals in HSE06, plus any spin–orbit shift from r²SCAN in VASP, lined up by the atoms' potentials in each slab's middle, and followed to the interface along any field there.", "check_against_measurements": {"summary": "The valence offsets were compared with published measurements on 103 pairs, whatever face was measured, and the conduction offsets on 40, many of them derived from measured gaps. They were 0.91 and 0.93 eV off (root mean square). Half of the valence offsets were within 0.38 eV, but 19 missed by over 1 eV, and the worst by 3.9 eV. Sorted afterwards, those with a face that is said to be made neutral by a partly filled plane, or with a warning of a field, did no better than predicting no change, and those with a gap of over 6 eV were about 1.2 eV off. The work and the dipole are unchecked. About a fifth of the library was added after this comparison: most of its magnets, ordered alloys and semimetals, every crystal of over 24 atoms, and those with Pr, Nd or a noble gas.", "properties": {"valence offset": {"bar": "missed, with a mean error in a change of 0.92 eV, against a bar of 0.35 and 1.76 for predicting no change", "least_change_taken_as_resolved": "0.95 eV"}, "conduction offset": {"bar": "missed, with a mean error in a change of 0.70 eV, against a bar of 0.35 and 1.42 for predicting no change", "least_change_taken_as_resolved": "0.95 eV"}}}, "known_limit": "Our DFT code often warns that a k-mesh, which is shifted off Γ, lacks the crystal's symmetry. For 107 bulk crystals with that warning, the HSE06 gaps were within 0.1 eV of VASP's. Its effect on the slabs is untested.", "warnings": ["Nothing tests how far the two crystals would react in time, or whether this interface could be grown. Other faces, endings or oxygen contents can give very different values."], "caution": "Some of these results are doubtful; see the notes after them.", "substrate": {"formula": "BeO2H2", "space_group": "P2_12_12_1", "lattice_lengths_A": [4.432, 4.564, 6.957], "face": "(001)", "cells_in_the_ending": 1, "outer_planes_before_relaxing": "H, O at 0.4 Å, Be at 1.1 Å, OH at 1.6 Å (the cut goes through a plane of O₂H, and leaves it partly filled, with O)", "on_the_relaxed_bare_face": "each element's outermost atom lies at a depth of 0.0 Å for H, 0.7 Å for O and 1.5 Å for Be", "hse06_gap_eV": 7.6, "r2scan_rvv10_gap_without_spin_orbit_coupling_eV": 6.24, "spin_orbit_coupling_included": false, "bare_ionisation_energy_eV": 7.12, "bare_electron_affinity_eV": -0.48}, "film": {"formula": "GaN", "space_group": "F-43m", "lattice_lengths_A": [4.497, 4.497, 4.497], "face": "(100)", "cells_in_the_ending": 2, "outer_planes_before_relaxing": "N, Ga₂ at 1.1 Å, N₂ at 2.2 Å", "on_the_relaxed_bare_face": "each element's outermost atom lies at a depth of 0.0 Å for N and 1.2 Å for Ga", "note": "The lattice lengths are the unstrained crystal's, and the bare levels the strained film's.", "hse06_gap_eV": 3.0, "r2scan_rvv10_gap_without_spin_orbit_coupling_eV": 2.14, "spin_orbit_coupling_included": true, "bare_ionisation_energy_eV": 9.24, "bare_electron_affinity_eV": 6.24}, "fit": "2 cells of GaN(100) on 1 of BeO₂H₂(001), with [001] along [100], in 20.2 Å² and 86 atoms; the film is strained by +1.5% and −1.4% in the plane and +0.1% along its normal", "values": {"valence_offset_eV": 2.23, "conduction_offset_eV": -2.37, "work_of_separation_J_per_m2": 4.23, "shortest_distance_across_A": 1.03, "interface_dipole_eV": 4.35, "alignment": "straddling (type I), with the lower conduction edge in GaN and the higher valence edge in GaN"}, "standard_errors": {"work_of_separation_J_per_m2": 0.08, "valence_offset_eV": 0.1, "conduction_offset_eV": 0.1, "interface_dipole_eV": 0.68}, "definitions": {"valence_offset_eV": "The film's valence edge less the substrate's.", "conduction_offset_eV": "The film's conduction edge less the substrate's.", "work_of_separation_J_per_m2": "The energy to part the interface into two relaxed slabs, with the film still strained.", "shortest_distance_across_A": "The shortest distance between an atom of the substrate and one of the film.", "interface_dipole_eV": "How far joining raises the film's levels against the substrate's, from where a common vacuum level puts them.", "standard_errors": "Rough allowances for tied endings, a field in a slab, charge in r²SCAN's bands or a semimetal's gap on the k-mesh. They aren't statistical, and leave out the method's own error."}, "search": ["the learned potential PET-MAD, with D3's dispersion, relaxed 64 placings of 4 pairs of endings, and has a work of separation of 4.03 J/m² for this one", "BeO₂H₂ ends, before relaxing and in one cell of its face, in H, O at 0.4 Å, Be at 1.1 Å, OH at 1.6 Å (the cut goes through a plane of O₂H, and leaves it partly filled, with O)", "GaN(100) is made neutral by a partly filled outer plane, and ends, before relaxing and in 2 cells of its face, in N, Ga₂ at 1.1 Å, N₂ at 2.2 Å"], "other_endings": ["in the same DFT with BeO₂H₂ ending in OH, Be at 0.5 Å, OH at 1.2 Å, OH at 1.6 Å, which ranks 0.11 J/m² behind: valence offset +2.43 eV, conduction offset −2.17 eV, dipole +2.99 eV and work of separation 4.06 J/m², with a bare ionisation energy of 8.68 eV for BeO₂H₂ and N–H nearest across (its joined cell's furthest atom, of O, moved 2.56 Å; less sure, for states deep in a bare slab's gap, a rearranged joined cell and the start of a reaction or of mixing)", "in the same DFT with GaN ending in Ga, N₂ at 1.1 Å, Ga₂ at 2.2 Å, which ranks 1.40 J/m² behind: valence offset +2.24 eV, conduction offset −2.36 eV, dipole +0.56 eV and work of separation 2.46 J/m², with a bare ionisation energy of 5.45 eV for GaN and N–H nearest across (its joined cell's furthest atom, of H, moved 3.11 Å; less sure, for a rearranged joined cell, a rearranged bare slab and the start of a reaction or of mixing)", "another pair of endings ties with the first, in this ranking or in the potential's alone, so its values could have come first"], "bonding": "shortest distance across 1.03 Å (N–H, the film's atom first); contacts within 1.17 times their covalent radii and 0.7 Å of both atoms' shortest: N–H 4.9 per nm² at 1.03 Å, N–Be 4.9 per nm² at 1.62 Å, Ga–O 9.9 per nm² at 1.86 Å", "structure": {"cell_A": [[4.432, 0.0, 0.0], [0.0, 4.564, 0.0], [0.0, 0.0, 51.84]], "symbols": "H O Be H O O H Be H O O H Be H O O H Be H O O H Be H O O H Be H O O H Be H O O H Be H O O H Be H O O H Be O H N Ga Ga N N Ga Ga N N Ga Ga N N Ga Ga N N Ga Ga N N Ga Ga N N Ga Ga N N Ga Ga N N Ga Ga N", "substrate_atoms": 50, "positions_from_the_learned_potential_A": [[0.68, 1.94, 6.65], [1.46, 1.76, 7.18], [1.89, 2.91, 8.06], [1.1, 0.42, 7.97], [0.99, 4.1, 8.42], [3.14, 2.71, 8.97], [3.41, 1.79, 9.09], [4.34, 3.68, 9.53], [1.67, 2.58, 10.3], [3.73, 0.41, 10.27], [0.75, 2.69, 10.59], [2.82, 0.32, 10.6], [0.16, 1.35, 11.3], [1.19, 4.07, 11.69], [1.4, 0.45, 11.84], [3.61, 1.83, 12.52], [3.41, 2.77, 12.67], [2.37, 0.92, 13.06], [0.58, 1.95, 13.66], [2.96, 4.15, 13.77], [1.48, 1.87, 14.06], [3.85, 4.23, 14.17], [2.06, 3.2, 14.78], [1.02, 0.49, 15.17], [0.82, 4.11, 15.32], [3.04, 2.74, 15.99], [3.24, 1.79, 16.15], [4.27, 3.65, 16.54], [1.63, 2.61, 17.14], [3.69, 0.41, 17.25], [0.74, 2.69, 17.54], [2.8, 0.33, 17.65], [0.16, 1.37, 18.25], [1.19, 4.07, 18.65], [1.4, 0.45, 18.8], [3.61, 1.83, 19.47], [3.4, 2.77, 19.62], [2.37, 0.92, 20.02], [0.61, 1.96, 20.68], [2.95, 4.15, 20.71], [1.51, 1.86, 21.05], [3.85, 4.26, 21.07], [2.1, 3.2, 21.75], [1.09, 0.48, 22.16], [0.81, 4.11, 22.24], [3.1, 2.81, 22.96], [2.71, 2.32, 23.75], [4.28, 3.67, 23.4], [2.21, 1.66, 25.04], [0.92, 0.26, 24.79], [2.29, 3.97, 45.19], [1.34, 3.05, 43.97], [3.19, 0.39, 43.97], [2.26, 1.71, 42.87], [0.05, 4.0, 42.85], [1.15, 0.59, 41.73], [3.39, 2.84, 41.73], [2.27, 4.0, 40.62], [0.05, 1.72, 40.61], [1.16, 2.86, 39.49], [3.38, 0.57, 39.49], [2.27, 1.72, 38.36], [0.05, 4.0, 38.36], [1.16, 0.57, 37.24], [3.38, 2.86, 37.24], [2.27, 4.0, 36.11], [0.05, 1.72, 36.11], [1.16, 2.86, 34.99], [3.38, 0.57, 34.99], [2.27, 1.72, 33.86], [0.05, 4.0, 33.86], [1.16, 0.57, 32.74], [3.38, 2.86, 32.74], [2.27, 4.0, 31.61], [0.05, 1.72, 31.61], [1.16, 2.86, 30.49], [3.38, 0.57, 30.49], [2.27, 1.71, 29.37], [0.05, 4.0, 29.37], [1.16, 0.57, 28.25], [3.38, 2.86, 28.26], [2.27, 3.99, 27.14], [0.04, 1.72, 27.14], [1.16, 2.84, 26.03], [3.36, 0.57, 26.02], [0.18, 4.12, 24.92]], "relaxed_positions_A": [[0.68, 1.94, 6.65], [1.46, 1.76, 7.18], [1.89, 2.91, 8.06], [1.1, 0.42, 7.97], [0.99, 4.1, 8.42], [3.14, 2.71, 8.97], [3.41, 1.79, 9.09], [4.34, 3.68, 9.53], [1.67, 2.58, 10.3], [3.73, 0.41, 10.27], [0.75, 2.69, 10.59], [2.82, 0.32, 10.6], [0.16, 1.35, 11.3], [1.19, 4.07, 11.69], [1.4, 0.45, 11.84], [3.61, 1.83, 12.52], [3.41, 2.77, 12.67], [2.37, 0.92, 13.06], [0.58, 1.95, 13.66], [2.96, 4.15, 13.77], [1.48, 1.87, 14.06], [3.85, 4.23, 14.17], [2.06, 3.2, 14.78], [1.02, 0.49, 15.17], [0.82, 4.11, 15.32], [3.04, 2.74, 15.99], [3.24, 1.79, 16.15], [4.27, 3.65, 16.54], [1.63, 2.61, 17.14], [3.69, 0.41, 17.25], [0.74, 2.69, 17.54], [2.8, 0.33, 17.65], [0.16, 1.37, 18.25], [1.19, 4.07, 18.65], [1.4, 0.45, 18.8], [3.61, 1.83, 19.47], [3.41, 2.77, 19.62], [2.37, 0.92, 20.02], [0.61, 1.95, 20.67], [2.95, 4.15, 20.72], [1.5, 1.86, 21.05], [3.85, 4.25, 21.08], [2.1, 3.19, 21.75], [1.09, 0.48, 22.16], [0.81, 4.11, 22.24], [3.11, 2.8, 22.95], [2.71, 2.31, 23.75], [4.28, 3.67, 23.4], [2.21, 1.67, 25.05], [0.92, 0.27, 24.8], [2.29, 3.97, 45.19], [1.34, 3.05, 43.97], [3.19, 0.39, 43.98], [2.26, 1.71, 42.88], [0.05, 4.0, 42.86], [1.15, 0.59, 41.73], [3.39, 2.84, 41.74], [2.27, 4.0, 40.63], [0.05, 1.72, 40.62], [1.16, 2.86, 39.5], [3.37, 0.58, 39.5], [2.27, 1.72, 38.37], [0.05, 4.0, 38.37], [1.16, 0.58, 37.25], [3.37, 2.86, 37.25], [2.27, 4.0, 36.12], [0.05, 1.72, 36.12], [1.16, 2.86, 35.0], [3.37, 0.58, 35.0], [2.27, 1.72, 33.87], [0.05, 4.0, 33.87], [1.16, 0.58, 32.75], [3.37, 2.86, 32.75], [2.27, 4.0, 31.62], [0.05, 1.72, 31.62], [1.16, 2.86, 30.5], [3.38, 0.58, 30.5], [2.26, 1.71, 29.38], [0.05, 4.0, 29.38], [1.16, 0.58, 28.26], [3.37, 2.86, 28.27], [2.27, 3.99, 27.14], [0.04, 1.72, 27.14], [1.16, 2.84, 26.04], [3.36, 0.57, 26.02], [0.18, 4.12, 24.92]], "largest_force_eV_per_A": 0.023}, "notes_on_the_results": {"warnings": ["BeO₂H₂'s bare levels, and so the dipole, are those of its partly filled plane, and may be far from a real surface's. So may the line-up, where the crystals hardly bond.", "Alone, the slab of GaN has states deep in its gap, as a face that isn't fully reconstructed does. Its bare levels, the dipole and the work may therefore be far from a real surface's, and so may the line-up where the crystals hardly bond.", "The joined cell has rearranged, moving an atom of O in BeO₂H₂ by 2.1 Å, and another search could end elsewhere.", "The crystals have begun to react or mix, and the values include that. These atoms have lost at least half of their shortest bonds to their own crystal, and are bonded to the other: 1 O of BeO₂H₂ (from H to Ga) and 1 H of BeO₂H₂ (from O to N).", "Alone, the slab of BeO₂H₂ has rearranged, moving an atom of H by 2.2 Å. Its bare levels are that slab's, and the work is measured against it."]}, "run_times": ["structure search with the learned potential PET-MAD and D3 (86 atoms): 450 s on 16 vCPUs (AMD EPYC).", "r²SCAN+rVV10 potentials and edges of a bulk crystal in our DFT code, 2 runs (2 to 20 atoms): 6 to 7 s each on 16 vCPUs (AMD EPYC).", "HSE06 band edges of a bulk crystal in our DFT code, 2 runs (2 to 20 atoms): 4 to 13 s each on 16 vCPUs (AMD EPYC, Intel Xeon).", "r²SCAN+rVV10 relaxation of a slab in our DFT code, 7 runs (36 to 86 atoms): 25 to 81 s each on 16 vCPUs (AMD EPYC).", "r²SCAN+rVV10 single point of a slab in our DFT code, 7 runs (36 to 86 atoms): 12 to 63 s each on 16 vCPUs (AMD EPYC)."]}